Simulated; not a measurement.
{"series": "Reactions of RhCp(CO)2 in the gas: exchange at Rh–Cp", "what_changes": "the other molecule", "about": "These values are gathered from the members' own records, and the series may have further members that aren't given here. A pair of members is compared in the methods that have both. The methods disagree on it if two put it in opposite orders, each by more than any stated margin, and it's otherwise too close to tell if one is within that margin. Signs are counted likewise. A percentage is null where the mean size is within the margin. Agreement between methods doesn't show that they're right.", "quantities": [{"quantity": "the reaction's enthalpy at 298 K, in kJ/mol", "methods_and_checks": ["Single points in def2-TZVPD in PySCF, on ωB97X-D3(BJ) structures (or in a few cases ωB97X-V's) that the learned potential OrbMol-v2 proposed, with harmonic thermal terms. Each is one reaction of free molecules in the gas, which was listed by rule, and the pair may react faster in another way. Against measurements on small molecules, ωB97M-V missed three of our five marks. Its reaction enthalpies are off by 7 kJ/mol on average (8%) in 27 cases with no transition metal, which passed, and by 20 (24%) in 14 with one, which missed. Its 16 rates of abstraction are off threefold on average, which passed. Its 12 other rates are off twentyfold, and their changes between like cases by 106%, which missed. The worst are its only two of transition metals: Ti(NMe2)4 with NH3 is ten million times too slow, for no known reason, and Fe(CO)4 with H2, which changes spin, 20,000 times too fast. Its 20 activation energies are off by 7 kJ/mol (42%), which missed. In that order CCSD(T), which lacks that Ti case, is off by 6%, 16%, elevenfold, eightfold and 21%. Four more cases have no calculated rate. Nearly all the rates are of silanes and germanes, and none is of Mo, W, Ru, Rh or Ir, nor of an exchange between centres, a silylation, an addition to an oxo or a transfer of O."], "members": [{"member": "RhCp(CO)2 + Al(CH3)3 → Rh(CH3)(CO)2 + Al(CH3)2Cp (Cp is cyclopentadienyl, C5H5)", "note": "Its own record has doubts.", "ωB97M-V": 149.8, "PW6B95-D3(BJ)": 144.2, "PBE0-D3(BJ)": 147.1, "r²SCAN-D4": 150.2}, {"member": "RhCp(CO)2 + AlCl3 → RhCl(CO)2 + AlCpCl2 (Cp is cyclopentadienyl, C5H5)", "ωB97M-V": 149.2, "PW6B95-D3(BJ)": 140.6, "PBE0-D3(BJ)": 142.0, "r²SCAN-D4": 149.3}, {"member": "RhCp(CO)2 + AlH3 → RhH(CO)2 + AlH2Cp (Cp is cyclopentadienyl, C5H5)", "note": "Its own record has doubts.", "ωB97M-V": 88.0, "PW6B95-D3(BJ)": 82.1, "PBE0-D3(BJ)": 86.6, "r²SCAN-D4": 96.6}, {"member": "RhCp(CO)2 + CH3C(O)OH → Rh(CH3C(O)O)(CO)2 + CpH (Cp is cyclopentadienyl, C5H5)", "note": "Its own record has doubts.", "ωB97M-V": 58.1, "PW6B95-D3(BJ)": 63.3, "PBE0-D3(BJ)": 65.0, "r²SCAN-D4": 53.4}, {"member": "RhCp(CO)2 + CH3CH2OH → Rh(CH3CH2O)(CO)2 + CpH (Cp is cyclopentadienyl, C5H5)", "ωB97M-V": 149.9, "PW6B95-D3(BJ)": 151.6, "PBE0-D3(BJ)": 149.1, "r²SCAN-D4": 138.4}, {"member": "RhCp(CO)2 + CH3OH → Rh(CH3O)(CO)2 + CpH (Cp is cyclopentadienyl, C5H5)", "ωB97M-V": 155.4, "PW6B95-D3(BJ)": 157.2, "PBE0-D3(BJ)": 155.3, "r²SCAN-D4": 145.1}, {"member": "RhCp(CO)2 + CH3SH → Rh(CH3S)(CO)2 + CpH (Cp is cyclopentadienyl, C5H5)", "note": "Its own record has doubts.", "ωB97M-V": 103.1, "PW6B95-D3(BJ)": 102.5, "PBE0-D3(BJ)": 99.6, "r²SCAN-D4": 100.1}, {"member": "RhCp(CO)2 + HBr → RhBr(CO)2 + CpH (Cp is cyclopentadienyl, C5H5)", "note": "Its own record has doubts.", "ωB97M-V": 80.3, "PW6B95-D3(BJ)": 81.0, "PBE0-D3(BJ)": 78.1, "r²SCAN-D4": 81.9}, {"member": "RhCp(CO)2 + HCOOH → Rh(HCOO)(CO)2 + CpH (Cp is cyclopentadienyl, C5H5)", "note": "Its own record has doubts.", "ωB97M-V": 64.5, "PW6B95-D3(BJ)": 70.4, "PBE0-D3(BJ)": 72.9, "r²SCAN-D4": 62.5}, {"member": "RhCp(CO)2 + HCl → RhCl(CO)2 + CpH (Cp is cyclopentadienyl, C5H5)", "note": "Its own record has doubts.", "ωB97M-V": 98.1, "PW6B95-D3(BJ)": 99.8, "PBE0-D3(BJ)": 97.2, "r²SCAN-D4": 98.2}, {"member": "RhCp(CO)2 + HI → RhI(CO)2 + CpH (Cp is cyclopentadienyl, C5H5)", "ωB97M-V": 70.1, "PW6B95-D3(BJ)": 68.2, "PBE0-D3(BJ)": 64.7, "r²SCAN-D4": 70.7}, {"member": "RhCp(CO)2 + N2H4 → Rh(NH2NH)(CO)2 + CpH (Cp is cyclopentadienyl, C5H5)", "ωB97M-V": 93.4, "PW6B95-D3(BJ)": 93.1, "PBE0-D3(BJ)": 89.3, "r²SCAN-D4": 78.1}, {"member": "RhCp(CO)2 + PH3 → Rh(PH2)(CO)2 + CpH (Cp is cyclopentadienyl, C5H5)", "ωB97M-V": 143.8, "PW6B95-D3(BJ)": 139.3, "PBE0-D3(BJ)": 132.0, "r²SCAN-D4": 135.7}, {"member": "RhCp(CO)2 + SiH4 → Rh(SiH3)(CO)2 + CpH (Cp is cyclopentadienyl, C5H5)", "note": "Its own record has doubts.", "ωB97M-V": 125.1, "PW6B95-D3(BJ)": 124.6, "PBE0-D3(BJ)": 122.0, "r²SCAN-D4": 135.3}], "agreement": {"margin": 4.0, "all methods": {"on_each_member's_sign": {"agree": 14, "disagree": 0}, "on_each_pair's_order": {"agree": 74, "disagree": 6, "too_close_to_tell": 11}}, "PW6B95-D3(BJ) against ωB97M-V": {"on_each_member's_sign": {"agree": 14, "disagree": 0}, "on_each_pair's_order": {"agree": 84, "disagree": 0, "too_close_to_tell": 7}, "mean_difference": -0.779, "mean_absolute_difference_as_percent_of_the_mean_size": 2.9, "mean_absolute_difference_in_changes_between_members_as_percent_of_their_mean_size": 11.7}, "PBE0-D3(BJ) against ωB97M-V": {"on_each_member's_sign": {"agree": 14, "disagree": 0}, "on_each_pair's_order": {"agree": 84, "disagree": 1, "too_close_to_tell": 6}, "mean_difference": -1.99, "mean_absolute_difference_as_percent_of_the_mean_size": 3.8, "mean_absolute_difference_in_changes_between_members_as_percent_of_their_mean_size": 13.4}, "r²SCAN-D4 against ωB97M-V": {"on_each_member's_sign": {"agree": 14, "disagree": 0}, "on_each_pair's_order": {"agree": 78, "disagree": 3, "too_close_to_tell": 10}, "mean_difference": -2.38, "mean_absolute_difference_as_percent_of_the_mean_size": 5.0, "mean_absolute_difference_in_changes_between_members_as_percent_of_their_mean_size": 20.0}}}, {"quantity": "the enthalpy of the fastest path's highest saddle over the free reactants at 298 K, in kJ/mol", "methods_and_checks": ["Single points in def2-TZVPD in PySCF, on ωB97X-D3(BJ) structures (or in a few cases ωB97X-V's) that the learned potential OrbMol-v2 proposed, with harmonic thermal terms. Each is one reaction of free molecules in the gas, which was listed by rule, and the pair may react faster in another way. Against measurements on small molecules, ωB97M-V missed three of our five marks. Its reaction enthalpies are off by 7 kJ/mol on average (8%) in 27 cases with no transition metal, which passed, and by 20 (24%) in 14 with one, which missed. Its 16 rates of abstraction are off threefold on average, which passed. Its 12 other rates are off twentyfold, and their changes between like cases by 106%, which missed. The worst are its only two of transition metals: Ti(NMe2)4 with NH3 is ten million times too slow, for no known reason, and Fe(CO)4 with H2, which changes spin, 20,000 times too fast. Its 20 activation energies are off by 7 kJ/mol (42%), which missed. In that order CCSD(T), which lacks that Ti case, is off by 6%, 16%, elevenfold, eightfold and 21%. Four more cases have no calculated rate. Nearly all the rates are of silanes and germanes, and none is of Mo, W, Ru, Rh or Ir, nor of an exchange between centres, a silylation, an addition to an oxo or a transfer of O."], "members": [{"member": "RhCp(CO)2 + Al(CH3)3 → Rh(CH3)(CO)2 + Al(CH3)2Cp (Cp is cyclopentadienyl, C5H5)", "note": "Its own record has doubts.", "ωB97M-V": 54.0, "PW6B95-D3(BJ)": 53.4, "PBE0-D3(BJ)": 47.3, "r²SCAN-D4": 45.3}, {"member": "RhCp(CO)2 + AlCl3 → RhCl(CO)2 + AlCpCl2 (Cp is cyclopentadienyl, C5H5)", "ωB97M-V": 13.7, "PW6B95-D3(BJ)": 9.4, "PBE0-D3(BJ)": 9.5, "r²SCAN-D4": 11.9}, {"member": "RhCp(CO)2 + AlH3 → RhH(CO)2 + AlH2Cp (Cp is cyclopentadienyl, C5H5)", "note": "Its own record has doubts.", "ωB97M-V": -0.4, "PW6B95-D3(BJ)": 1.1, "PBE0-D3(BJ)": -8.7, "r²SCAN-D4": -12.4}, {"member": "RhCp(CO)2 + CH3C(O)OH → Rh(CH3C(O)O)(CO)2 + CpH (Cp is cyclopentadienyl, C5H5)", "note": "Its own record has doubts.", "ωB97M-V": 94.8, "PW6B95-D3(BJ)": 97.8, "PBE0-D3(BJ)": 82.1, "r²SCAN-D4": 64.0}, {"member": "RhCp(CO)2 + CH3CH2OH → Rh(CH3CH2O)(CO)2 + CpH (Cp is cyclopentadienyl, C5H5)", "ωB97M-V": 103.2, "PW6B95-D3(BJ)": 108.3, "PBE0-D3(BJ)": 92.5, "r²SCAN-D4": 74.4}, {"member": "RhCp(CO)2 + CH3OH → Rh(CH3O)(CO)2 + CpH (Cp is cyclopentadienyl, C5H5)", "ωB97M-V": 104.7, "PW6B95-D3(BJ)": 109.4, "PBE0-D3(BJ)": 94.0, "r²SCAN-D4": 75.8}, {"member": "RhCp(CO)2 + CH3SH → Rh(CH3S)(CO)2 + CpH (Cp is cyclopentadienyl, C5H5)", "note": "Its own record has doubts.", "ωB97M-V": 76.3, "PW6B95-D3(BJ)": 70.8, "PBE0-D3(BJ)": 48.0, "r²SCAN-D4": 42.7}, {"member": "RhCp(CO)2 + HBr → RhBr(CO)2 + CpH (Cp is cyclopentadienyl, C5H5)", "note": "Its own record has doubts.", "ωB97M-V": 97.5, "PW6B95-D3(BJ)": 89.9, "PBE0-D3(BJ)": 80.9, "r²SCAN-D4": 74.5}, {"member": "RhCp(CO)2 + HCOOH → Rh(HCOO)(CO)2 + CpH (Cp is cyclopentadienyl, C5H5)", "note": "Its own record has doubts.", "ωB97M-V": 94.8, "PW6B95-D3(BJ)": 97.7, "PBE0-D3(BJ)": 82.2, "r²SCAN-D4": 64.9}, {"member": "RhCp(CO)2 + HI → RhI(CO)2 + CpH (Cp is cyclopentadienyl, C5H5)", "ωB97M-V": 93.3, "PW6B95-D3(BJ)": 83.3, "PBE0-D3(BJ)": 72.4, "r²SCAN-D4": 67.7}, {"member": "RhCp(CO)2 + N2H4 → Rh(NH2NH)(CO)2 + CpH (Cp is cyclopentadienyl, C5H5)", "ωB97M-V": 126.2, "PW6B95-D3(BJ)": 128.8, "PBE0-D3(BJ)": 113.8, "r²SCAN-D4": 95.7}, {"member": "RhCp(CO)2 + PH3 → Rh(PH2)(CO)2 + CpH (Cp is cyclopentadienyl, C5H5)", "ωB97M-V": 104.2, "PW6B95-D3(BJ)": 96.2, "PBE0-D3(BJ)": 70.2, "r²SCAN-D4": 69.4}, {"member": "RhCp(CO)2 + SiH4 → Rh(SiH3)(CO)2 + CpH (Cp is cyclopentadienyl, C5H5)", "note": "Its own record has doubts.", "ωB97M-V": 137.8, "PW6B95-D3(BJ)": 135.0, "PBE0-D3(BJ)": 124.1, "r²SCAN-D4": 121.7}], "agreement": {"margin": 4.0, "all methods": {"on_each_member's_sign": {"agree": 12, "disagree": 0, "too_close_to_tell": 1}, "on_each_pair's_order": {"agree": 63, "disagree": 5, "too_close_to_tell": 10}}, "PW6B95-D3(BJ) against ωB97M-V": {"on_each_member's_sign": {"agree": 12, "disagree": 0, "too_close_to_tell": 1}, "on_each_pair's_order": {"agree": 68, "disagree": 0, "too_close_to_tell": 10}, "mean_difference": -1.46, "mean_absolute_difference_as_percent_of_the_mean_size": 5.3, "mean_absolute_difference_in_changes_between_members_as_percent_of_their_mean_size": 14.1}, "PBE0-D3(BJ) against ωB97M-V": {"on_each_member's_sign": {"agree": 12, "disagree": 0, "too_close_to_tell": 1}, "on_each_pair's_order": {"agree": 65, "disagree": 3, "too_close_to_tell": 10}, "mean_difference": -14.8, "mean_absolute_difference_as_percent_of_the_mean_size": 17.4, "mean_absolute_difference_in_changes_between_members_as_percent_of_their_mean_size": 21.2}, "r²SCAN-D4 against ωB97M-V": {"on_each_member's_sign": {"agree": 12, "disagree": 0, "too_close_to_tell": 1}, "on_each_pair's_order": {"agree": 65, "disagree": 1, "too_close_to_tell": 12}, "mean_difference": -23.4, "mean_absolute_difference_as_percent_of_the_mean_size": 27.7, "mean_absolute_difference_in_changes_between_members_as_percent_of_their_mean_size": 26.9}}}]}